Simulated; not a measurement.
{"material": "Pn-3m SiC₂N₄(110) on F-43m CuBr(110)", "family": "junctions of semiconductors and insulators", "design": {"substrate": "CuBr", "film": "SiC2N4", "fit": 1}, "method": "One abrupt interface between two stoichiometric slabs in vacuum, at 0 K, with the film strained to the substrate. Indices are on the axes of each space group's standard setting. Each crystal was relaxed beforehand in r²SCAN+rVV10 in VASP. The learned potential PET-MAD ranked its faces and endings, and with D3 chose the arrangement, and but for magnetic metals and some other magnets set the film's thinning and inner displacements and each slab's far face, which DFT holds as they are. r²SCAN+rVV10 in our DFT code (PAW, 480 eV, dipole correction) relaxed up to 6 Å on each side of the interface, and the same atoms of each slab alone, for up to three pairs of endings. The values are those of the pair with the highest work of separation less the cost of its two cuts, which is the potential's less what the bare slabs gain in DFT. Band edges are those of the unstrained bulk crystals in HSE06, plus any spin–orbit shift from r²SCAN in VASP, lined up by the atoms' potentials in each slab's middle, and followed to the interface along any field there.", "check_against_measurements": {"summary": "The valence offsets were compared with published measurements on 103 pairs, whatever face was measured, and the conduction offsets on 40, many of them derived from measured gaps. They were 0.91 and 0.93 eV off (root mean square). Half of the valence offsets were within 0.38 eV, but 19 missed by over 1 eV, and the worst by 3.9 eV. Sorted afterwards, those with a face that is said to be made neutral by a partly filled plane, or with a warning of a field, did no better than predicting no change, and those with a gap of over 6 eV were about 1.2 eV off. The work and the dipole are unchecked. About a fifth of the library was added after this comparison: most of its magnets, ordered alloys and semimetals, every crystal of over 24 atoms, and those with Pr, Nd or a noble gas.", "properties": {"valence offset": {"bar": "missed, with a mean error in a change of 0.92 eV, against a bar of 0.35 and 1.76 for predicting no change", "least_change_taken_as_resolved": "0.95 eV"}, "conduction offset": {"bar": "missed, with a mean error in a change of 0.70 eV, against a bar of 0.35 and 1.42 for predicting no change", "least_change_taken_as_resolved": "0.95 eV"}}}, "known_limit": "Our DFT code often warns that a k-mesh, which is shifted off Γ, lacks the crystal's symmetry. For 107 bulk crystals with that warning, the HSE06 gaps were within 0.1 eV of VASP's. Its effect on the slabs is untested.", "warnings": ["Nothing tests how far the two crystals would react in time, or whether this interface could be grown. Other faces, endings or oxygen contents can give very different values."], "caution": "Some of these results are doubtful; see the notes after them.", "substrate": {"formula": "CuBr", "space_group": "F-43m", "lattice_lengths_A": [5.624, 5.624, 5.624], "face": "(110)", "cells_in_the_ending": 1, "outer_planes_before_relaxing": "CuBr, CuBr at 2.0 Å", "on_the_relaxed_bare_face": "each element's outermost atom lies at a depth of 0.0 Å for Br and 1.3 Å for Cu", "hse06_gap_eV": 2.19, "r2scan_rvv10_gap_without_spin_orbit_coupling_eV": 0.88, "spin_orbit_coupling_included": true, "bare_ionisation_energy_eV": 5.9, "bare_electron_affinity_eV": 3.72}, "film": {"formula": "SiC2N4", "space_group": "Pn-3m", "lattice_lengths_A": [6.639, 6.639, 6.639], "face": "(110)", "cells_in_the_ending": 1, "outer_planes_before_relaxing": "N, C at 1.0 Å, N at 2.0 Å (the cut goes through a plane of N₂, and leaves it partly filled, with N)", "on_the_relaxed_bare_face": "each element's outermost atom lies at a depth of 0.0 Å for N, 0.0 Å for C and 0.6 Å for Si", "note": "The lattice lengths are the unstrained crystal's, and the bare levels the strained film's.", "hse06_gap_eV": 5.56, "r2scan_rvv10_gap_without_spin_orbit_coupling_eV": 4.79, "spin_orbit_coupling_included": false, "bare_ionisation_energy_eV": 7.24, "bare_electron_affinity_eV": 1.68}, "fit": "1 cell of SiC₂N₄(110) on 3 of CuBr(110), with [001] along [1-1-2], in 67.1 Å² and 128 atoms; the film is strained by +3.7% and +3.7% in the plane and −6.3% along its normal", "values": {"valence_offset_eV": -2.05, "conduction_offset_eV": 1.33, "work_of_separation_J_per_m2": 0.46, "shortest_distance_across_A": 1.93, "interface_dipole_eV": -0.71, "alignment": "straddling (type I), with the lower conduction edge in CuBr and the higher valence edge in CuBr"}, "standard_errors": {}, "definitions": {"valence_offset_eV": "The film's valence edge less the substrate's.", "conduction_offset_eV": "The film's conduction edge less the substrate's.", "work_of_separation_J_per_m2": "The energy to part the interface into two relaxed slabs, with the film still strained.", "shortest_distance_across_A": "The shortest distance between an atom of the substrate and one of the film.", "interface_dipole_eV": "How far joining raises the film's levels against the substrate's, from where a common vacuum level puts them."}, "search": ["the learned potential PET-MAD, with D3's dispersion, relaxed 32 placings, and has a work of separation of 0.53 J/m² for this one", "CuBr ends, before relaxing and in one cell of its face, in CuBr, CuBr at 2.0 Å", "SiC₂N₄ ends, before relaxing and in one cell of its face, in N, C at 1.0 Å, N at 2.0 Å (the cut goes through a plane of N₂, and leaves it partly filled, with N)"], "other_endings": [], "bonding": "shortest distance across 1.93 Å (N–Cu, the film's atom first); contacts within 1.17 times their covalent radii and 0.7 Å of both atoms' shortest: N–Cu 3.0 per nm² at 1.93–1.95 Å, Si–Br 1.5 per nm² at 2.35 Å", "structure": {"cell_A": [[3.976, 5.624, 0.0], [-7.953, 5.624, 0.0], [0.0, 0.0, 51.84]], "symbols": "Cu Br Cu Br Cu Br Cu Br Cu Br Cu Br Cu Br Cu Br Cu Br Cu Br Cu Br Cu Br Cu Br Cu Br Cu Br Cu Br Cu Br Cu Br Cu Br Cu Br Cu Br Cu Br Cu Br Cu Br Cu Br Cu Br Cu Br Cu Br Cu Br Cu Br Cu Br Cu Br Cu Br Cu Br Cu Br Cu Br N C N Si Si C C N N N N N N C C N N Si Si C C N N N N N N C C N N Si Si C C N N N N N N C C N N Si Si C C N N N N N C N", "substrate_atoms": 72, "positions_from_the_learned_potential_A": [[-1.96, 8.93, 8.07], [-3.95, 9.47, 6.8], [-3.96, 5.02, 8.85], [-1.97, 6.63, 8.95], [-1.98, 8.31, 10.63], [-3.97, 9.66, 11.05], [-3.98, 5.62, 12.88], [-1.99, 7.03, 12.88], [-1.99, 8.44, 14.87], [-3.98, 9.84, 14.87], [-3.98, 5.62, 16.86], [-1.99, 7.03, 16.86], [-1.99, 8.44, 18.85], [-3.98, 9.84, 18.85], [-3.98, 5.62, 20.83], [-1.99, 7.03, 20.83], [-1.99, 8.44, 22.82], [-3.98, 9.84, 22.82], [-4.05, 5.68, 24.75], [-1.96, 6.89, 24.64], [-1.59, 8.13, 26.62], [-3.92, 9.41, 26.69], [-3.28, 5.34, 28.59], [-1.86, 7.24, 28.77], [2.01, 3.3, 8.07], [0.02, 3.85, 6.8], [-3.96, 10.64, 8.85], [-5.95, 6.63, 8.95], [-5.96, 8.31, 10.63], [0.01, 4.04, 11.05], [0.0, 0.0, 12.88], [-5.96, 7.03, 12.88], [1.99, 2.81, 14.87], [0.0, 4.22, 14.87], [0.0, 0.0, 16.86], [-5.96, 7.03, 16.86], [1.99, 2.81, 18.85], [0.0, 4.22, 18.85], [0.0, 0.0, 20.83], [-5.96, 7.03, 20.83], [1.99, 2.81, 22.82], [0.0, 4.22, 22.82], [3.85, 5.53, 25.03], [-6.06, 6.96, 24.78], [-6.03, 8.0, 26.99], [0.07, 3.96, 26.86], [0.17, 0.42, 27.51], [-5.75, 6.56, 29.03], [-1.96, 3.3, 8.07], [-3.95, 3.85, 6.8], [0.02, 5.02, 8.85], [2.0, 6.63, 8.95], [-1.98, 2.69, 10.63], [-3.97, 4.04, 11.05], [0.0, 5.62, 12.88], [-1.99, 1.41, 12.88], [-1.99, 2.81, 14.87], [-3.98, 4.22, 14.87], [0.0, 5.62, 16.86], [-1.99, 1.41, 16.86], [-1.99, 2.81, 18.85], [-3.98, 4.22, 18.85], [0.0, 5.62, 20.83], [-1.99, 1.41, 20.83], [-1.99, 2.81, 22.82], [-3.98, 4.22, 22.82], [0.09, 5.64, 25.08], [2.0, 7.01, 24.79], [-1.5, 3.58, 28.58], [-3.91, 4.22, 26.61], [0.04, 6.27, 27.69], [2.22, 6.74, 28.67], [-6.59, 6.74, 45.04], [-6.54, 5.58, 44.77], [-2.44, 9.93, 44.55], [-2.86, 8.9, 43.36], [-0.39, 3.86, 43.1], [2.28, 3.51, 43.34], [-1.8, 6.21, 43.5], [1.18, 4.09, 43.44], [-4.58, 8.68, 43.24], [-1.51, 5.02, 43.35], [-2.19, 7.32, 43.61], [-0.92, 2.44, 42.45], [-2.33, 9.35, 41.79], [-1.84, 2.08, 41.71], [-6.05, 4.84, 41.4], [1.26, 7.3, 41.02], [-5.82, 5.96, 41.01], [0.64, 6.52, 39.67], [-5.19, 6.74, 39.66], [-2.27, 6.63, 39.67], [1.71, 3.82, 39.67], [-3.48, 6.7, 39.68], [-1.07, 6.56, 39.67], [-5.85, 8.3, 39.67], [1.31, 4.96, 39.67], [-5.79, 5.96, 38.3], [1.27, 7.3, 38.31], [-6.24, 5.23, 37.46], [-2.27, 2.41, 37.47], [-2.72, 10.12, 36.62], [-1.84, 3.14, 36.61], [-3.34, 9.33, 35.27], [-1.21, 3.93, 35.27], [1.7, 3.82, 35.27], [-2.26, 6.63, 35.27], [0.5, 3.88, 35.28], [-5.05, 9.38, 35.27], [-1.88, 5.49, 35.27], [-2.66, 7.77, 35.27], [-1.74, 3.05, 33.89], [-2.84, 10.13, 33.83], [-2.64, 2.25, 33.76], [-6.75, 5.36, 32.99], [0.46, 7.05, 33.6], [-6.73, 6.2, 32.1], [-0.3, 6.8, 32.09], [-5.83, 7.36, 31.32], [-3.09, 7.02, 31.95], [0.84, 4.28, 31.36], [-4.22, 7.41, 31.72], [-1.99, 6.66, 32.26], [1.4, 3.21, 31.21], [0.28, 5.33, 31.46], [-0.01, 8.15, 31.16], [-3.3, 3.33, 30.58], [-2.65, 4.18, 30.01]], "relaxed_positions_A": [[-1.96, 8.93, 8.07], [-3.95, 9.47, 6.8], [-3.96, 5.02, 8.85], [-1.97, 6.63, 8.95], [-1.98, 8.31, 10.63], [-3.97, 9.66, 11.05], [-3.98, 5.62, 12.88], [-1.99, 7.03, 12.88], [-1.99, 8.44, 14.87], [-3.98, 9.84, 14.87], [-3.98, 5.62, 16.86], [-1.99, 7.03, 16.86], [-1.99, 8.44, 18.85], [-3.98, 9.84, 18.85], [-3.98, 5.62, 20.83], [-1.99, 7.03, 20.83], [-1.99, 8.44, 22.82], [-3.98, 9.84, 22.82], [-4.1, 5.71, 24.72], [-1.97, 6.87, 24.63], [-1.42, 8.07, 26.58], [-3.89, 9.41, 26.68], [-3.21, 5.37, 28.58], [-1.85, 7.31, 28.77], [2.01, 3.3, 8.07], [0.02, 3.85, 6.8], [-3.96, 10.64, 8.85], [-5.95, 6.63, 8.95], [-5.96, 8.31, 10.63], [0.01, 4.04, 11.05], [0.0, 0.0, 12.88], [-5.96, 7.03, 12.88], [1.99, 2.81, 14.87], [0.0, 4.22, 14.87], [0.0, 0.0, 16.86], [-5.96, 7.03, 16.86], [1.99, 2.81, 18.85], [0.0, 4.22, 18.85], [0.0, 0.0, 20.83], [-5.96, 7.03, 20.83], [1.99, 2.81, 22.82], [0.0, 4.22, 22.82], [3.78, 5.48, 24.96], [-6.1, 6.98, 24.81], [-5.99, 8.0, 27.01], [0.09, 3.96, 26.89], [0.05, 0.45, 27.37], [-5.72, 6.55, 29.03], [-1.96, 3.3, 8.07], [-3.95, 3.85, 6.8], [0.02, 5.02, 8.85], [2.0, 6.63, 8.95], [-1.98, 2.69, 10.63], [-3.97, 4.04, 11.05], [0.0, 5.62, 12.88], [-1.99, 1.41, 12.88], [-1.99, 2.81, 14.87], [-3.98, 4.22, 14.87], [0.0, 5.62, 16.86], [-1.99, 1.41, 16.86], [-1.99, 2.81, 18.85], [-3.98, 4.22, 18.85], [0.0, 5.62, 20.83], [-1.99, 1.41, 20.83], [-1.99, 2.81, 22.82], [-3.98, 4.22, 22.82], [0.09, 5.67, 25.12], [2.0, 7.06, 24.84], [-1.46, 3.6, 28.61], [-3.86, 4.25, 26.6], [0.06, 6.26, 27.74], [2.24, 6.71, 28.75], [-6.68, 6.79, 45.02], [-6.62, 5.62, 44.76], [-2.52, 9.97, 44.53], [-2.94, 8.95, 43.35], [-0.47, 3.9, 43.08], [2.2, 3.55, 43.32], [-1.89, 6.26, 43.49], [1.1, 4.14, 43.43], [-4.66, 8.73, 43.22], [-1.59, 5.07, 43.34], [-2.27, 7.37, 43.59], [-1.0, 2.49, 42.43], [-2.41, 9.4, 41.77], [-1.93, 2.13, 41.7], [-6.13, 4.89, 41.39], [1.18, 7.35, 41.01], [-5.9, 6.0, 41.0], [0.56, 6.56, 39.65], [-5.27, 6.79, 39.65], [-2.35, 6.68, 39.66], [1.63, 3.87, 39.65], [-3.56, 6.74, 39.66], [-1.15, 6.61, 39.65], [-5.93, 8.35, 39.65], [1.23, 5.01, 39.66], [-5.87, 6.01, 38.29], [1.19, 7.35, 38.3], [-6.32, 5.27, 37.44], [-2.35, 2.46, 37.45], [-2.8, 10.16, 36.61], [-1.92, 3.19, 36.6], [-3.42, 9.38, 35.25], [-1.29, 3.98, 35.25], [1.62, 3.87, 35.26], [-2.35, 6.68, 35.26], [0.42, 3.93, 35.26], [-5.13, 9.42, 35.25], [-1.96, 5.54, 35.25], [-2.75, 7.82, 35.26], [-1.81, 3.08, 33.91], [-2.9, 10.16, 33.83], [-2.66, 2.22, 33.76], [-6.76, 5.37, 32.98], [0.5, 6.96, 33.58], [-6.66, 6.2, 32.09], [-0.31, 6.77, 32.07], [-5.8, 7.35, 31.24], [-3.09, 7.03, 31.97], [0.82, 4.25, 31.33], [-4.2, 7.45, 31.73], [-2.0, 6.65, 32.29], [1.4, 3.2, 31.18], [0.23, 5.29, 31.43], [0.0, 8.12, 31.19], [-3.29, 3.33, 30.6], [-2.65, 4.17, 30.02]], "largest_force_eV_per_A": 0.04}, "notes_on_the_results": {"warnings": ["Alone, the slab of SiC₂N₄ has states deep in its gap, as a face that isn't fully reconstructed does. Its bare levels, the dipole and the work may therefore be far from a real surface's, and so may the line-up where the crystals hardly bond.", "The joined cell has rearranged, moving an atom of Cu in CuBr by 2.0 Å and an atom of N in SiC₂N₄ by 2.5 Å, and another search could end elsewhere.", "The crystals have begun to react or mix, and the values include that. These atoms have lost at least half of their shortest bonds to their own crystal, and are bonded to the other: 1 Cu of CuBr (from Br to N).", "Alone, the slab of CuBr has rearranged, moving an atom of Cu by 1.2 Å, much as in the joined cell. Its bare levels are that slab's, and the work is measured against it.", "Alone, the slab of SiC₂N₄ has rearranged, moving an atom of N by 4.0 Å. Its bare levels are that slab's, and the work is measured against it.", "In the joined cell, through much of the slab of SiC₂N₄, some distances between neighbours have changed by about 0.9 Å beyond any strain, so it may no longer have the structure that is named."]}, "run_times": ["structure search with the learned potential PET-MAD and D3 (128 atoms): 524 s on 16 vCPUs (AMD EPYC).", "r²SCAN+rVV10 potentials and edges of a bulk crystal in our DFT code, 2 runs (2 to 14 atoms): 5 to 6 s each on 16 vCPUs (AMD EPYC).", "HSE06 band edges of a bulk crystal in our DFT code, 2 runs (2 to 14 atoms): 6 to 7 s each on 16 vCPUs (AMD EPYC).", "r²SCAN+rVV10 relaxation of a slab in our DFT code, 3 runs (56 to 128 atoms): 55 to 269 s each on 16 vCPUs (AMD EPYC, Intel Xeon).", "r²SCAN+rVV10 single point of a slab in our DFT code, 3 runs (56 to 128 atoms): 13 to 349 s each on 16 vCPUs (AMD EPYC, Intel Xeon)."]}